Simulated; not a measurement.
{"formula": "NbNi2TeSe", "space_group": "Pnma", "property": "plasma frequency and Fermi velocity", "method": {"name": "r²SCAN+rVV10", "program": "The DFT code and BoltzTraP2 26.3.1", "known_error": "In our tests on 28 metals, its plasma frequencies missed the measured ones by 13% in the median and were mostly too high, most of all in the magnets Fe and FeSn, at 1.7 and 2.6 times the measured."}, "notes": ["BoltzTraP2 interpolated the bands from 704 irreducible k-points. The sums over the Fermi surface are at 300 K, without spin–orbit coupling. The plasma frequency is Drude's, unscreened. All electrons are taken to have one mean free path λ, which isn't calculated. Correlations that make electrons heavier are left out."], "structure": {"cell": {"a": 6.388, "b": 3.555, "c": 16.305}, "sites": [["Ni", "4c", 0.1027, 0.25, 0.1801], ["Ni", "4c", 0.2154, 0.25, 0.3208], ["Nb", "4c", 0.0913, 0.25, 0.7203], ["Te", "4c", 0.0909, 0.25, 0.9004], ["Se", "4c", 0.409, 0.25, 0.0999]], "relaxed_in": "r²SCAN+rVV10", "starting_structure": "a guess, made by putting other elements into another crystal's structure, and relaxing or resizing it with learned potentials"}, "values": {"plasma_frequency_eV": 2.64, "rms_fermi_velocity_1e5_m_per_s": 2.9, "resistivity_times_mean_free_path_1e-16_ohm_m2": 21.9, "lowest_plasma_frequency_eV": 0.62, "highest_plasma_frequency_eV": 3.29, "resistivity_times_mean_free_path_along_best_axis_1e-16_ohm_m2": 14.7, "resistivity_times_mean_free_path_along_worst_axis_1e-16_ohm_m2": 315}, "ground_state": {"method": "r²SCAN+rVV10", "program": "dft", "energy_above_hull_meV_per_atom": 8, "magnetic_order": "none"}, "notes_on_the_results": {"notes": ["The plasma frequency is 3.29 eV along b, 3.10 along a and 0.62 along c, with a root mean square of 2.64. On their own k-mesh, these sums have 0.59 states per eV and atom at the Fermi level.", "The resistivity times λ is 14.7 × 10⁻¹⁶ Ω m² along b, 15.2 along a and 315 along c, with a harmonic mean of 21.9."]}, "run_times": {"this_property": ["r²SCAN+rVV10 single point with band energies, 8 runs (20 atoms, 120 k-points): from 27 s (bands at 45 k-points) to 1.8 min (bands at 352 k-points) on 16 vCPUs, summing to 10 min.", "BoltzTraP2, band interpolation and Boltzmann transport, 4 runs (20 atoms, 10 bands): from 2 s (45 irreducible k-points) to 4 s (704 irreducible k-points) on 4 vCPUs (AMD EPYC), summing to 11 s.", "Together these used 2.7 vCPU-hours."]}}